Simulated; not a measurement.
{"formula": "Sr6FeN5", "space_group": "P6_3/mcm", "property": "effective masses", "method": {"name": "r²SCAN without spin–orbit coupling or phonons, as the bare bands' conductivity masses, averaged over each edge's carriers at 300 K", "program": "The DFT code and BoltzTraP2 26.3.1"}, "notes": ["A carrier's mass is the harmonic mean over directions.", "The distance to the next band is the least at one k-point, among the states within 0.1 eV of the edge.", "The masses are averaged over magnetic domains.", "The moments are held in their order, which a real crystal may have lost at 300 K. Another order, even of nearly the same energy, can halve or double a heavy mass.", "Values are capped at 50 mₑ. A heavier mass is only rough, and the interpolation's noise can make it far too light.", "The calculated cell is nearly 2 copies of a smaller one. That folds the bands, so the next band can be the same one, brought from another wavevector.", "The remaining notes are on the crystal's structure and ground state.", "r²SCAN can choose the wrong magnetic order, or give one to a crystal that really has none."], "caution": "Some of these results are doubtful; see the notes after them.", "values": {"electron_mass_mₑ": 3.4, "electron_masses_by_direction_mₑ": {"in the ab plane": 2.3, "along c": "over 50"}, "electron_density_of_states_mass_mₑ": 5.1, "effective_density_of_conduction_states_at_300_K_per_cm3": 2.9e+20, "distance_to_the_next_conduction_band_of_its_spin_eV": 0.0, "hole_mass_mₑ": 5.8, "hole_masses_by_direction_mₑ": {"in the ab plane": 3.9, "along c": "over 50"}, "hole_density_of_states_mass_mₑ": 5.6, "effective_density_of_valence_states_at_300_K_per_cm3": 3.3e+20, "distance_to_the_next_valence_band_of_its_spin_eV": 0.03}, "structure": {"cell": {"a": 6.606, "c": 13.06}, "sites": [["Sr", "12k", 0.3975, 0, 0.1221], ["Fe", "2a", 0, 0, 0.25], ["N", "4d", "1/3", "2/3", 0], ["N", "6g", 0.727, 0, 0.25]], "relaxed_in": "r²SCAN", "starting_structure": "a guess, made by putting other elements into another crystal's structure, and relaxing or resizing it with learned potentials"}, "ground_state": {"method": "r²SCAN", "program": "dft", "energy_above_hull_meV_per_atom": 19, "magnetic_order": "antiferromagnetic", "kind_of_order_is_decided_in_this_method": false}, "notes_on_the_results": {"notes": ["Electrons: 2.32 mₑ in the ab plane and 110 along c, with a harmonic mean of 3.45. Their density-of-states mass, with all bands and valleys, is 5.14 mₑ. At the edge's own wavevector, the next band of its spin lies 0.20 eV higher. Among the states within 0.1 eV of the edge, that vertical distance falls to zero.", "Holes: 3.85 mₑ in the ab plane and 600 along c, with a harmonic mean of 5.76. Their density-of-states mass, with all bands and valleys, is 5.60 mₑ. At the edge's own wavevector, the next band of its spin lies 0.13 eV lower. Among the states within 0.1 eV of the edge, that vertical distance falls to about 0.03 eV.", "The gap of these bands, 0.36 eV, is well under HSE06's, 1.22, but HSE06 can overstate the gaps of such compounds, so either may be the nearer.", "The real crystal may be a metal, without these band edges.", "The remaining notes are on the crystal's structure and ground state.", "A distortion to a lower symmetry shifts atoms by up to 0.09 Å, which is averaged out in the structure that is given.", "Without a U, the gap in r²SCAN of a compound with moments on an open d shell can be several times too narrow."], "on_the_method": {"known_error": "We have no test on magnets or on bands as narrow as its electrons' and holes', whose masses depend strongly on the functional, and whose real carriers often hop as small polarons."}}, "run_times": {"this_property": ["r²SCAN single point with band energies, 6 runs (48 atoms, 48 k-points, spin-polarised): from 2.7 min (bands at 21 k-points) to 16 min (bands at 320 k-points) on 16 vCPUs (AMD EPYC), summing to 55 min.", "BoltzTraP2, band interpolation and Boltzmann transport (48 atoms, 10 bands, 508 irreducible k-points): 9 s on 4 vCPUs (AMD EPYC).", "Together these used 15 vCPU-hours."]}}